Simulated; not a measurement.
{"material": "P-43m Cu₃NbSe₄(100) on Fd-3m Si(100)", "family": "junctions of semiconductors and insulators", "design": {"substrate": "Si", "film": "Cu3NbSe4", "fit": 1}, "method": "One abrupt interface between two stoichiometric slabs in vacuum, at 0 K, with the film strained to the substrate. Indices are on the axes of each space group's standard setting. Each crystal was relaxed beforehand in r²SCAN+rVV10 in VASP. The learned potential PET-MAD ranked its faces and endings, and with D3 chose the arrangement, and but for magnetic metals and some other magnets set the film's thinning and inner displacements and each slab's far face, which DFT holds as they are. r²SCAN+rVV10 in our DFT code (PAW, 480 eV, dipole correction) relaxed up to 6 Å on each side of the interface, and the same atoms of each slab alone, for up to three pairs of endings. The values are those of the pair with the highest work of separation less the cost of its two cuts, which is the potential's less what the bare slabs gain in DFT. That pair's bare film is then compared, by its shape, with a table, made once beforehand, of the substrates that this library's calculations relaxed for the same cut of its face. Here the most like of them lies clearly above the lowest in a cell that tiles this one, of those with no more paired anions. So the film is also started from that lowest slab, strained to fit, and relaxed and run in the same way as the search's. It ends 0.22 J/m² lower, so the work of separation, the film's bare levels and the dipole are that film's. The field that carries the film's band edges to the interface in the joined cell is still fitted with the search's own film. Band edges are those of the unstrained bulk crystals in HSE06, plus any spin–orbit shift, lined up by the atoms' potentials in each slab's middle, and followed to the interface along any field there. The spin–orbit shifts of Cu₃NbSe₄ are from r²SCAN in VASP.", "check_against_measurements": {"summary": "The valence offsets were compared with published measurements on 103 pairs, whatever face was measured, and the conduction offsets on 40, many of them derived from measured gaps. They were 0.91 and 0.93 eV off (root mean square). Half of the valence offsets were within 0.38 eV, but 19 missed by over 1 eV, and the worst by 3.9 eV. Sorted afterwards, those with a face that is said to be made neutral by a partly filled plane, or with a warning of a field, did no better than predicting no change, and those with a gap of over 6 eV were about 1.2 eV off. The work and the dipole are unchecked. About a fifth of the library was added after this comparison: most of its magnets, ordered alloys and semimetals, every crystal of over 24 atoms, and those with Pr, Nd or a noble gas.", "properties": {"valence offset": {"bar": "missed, with a mean error in a change of 0.92 eV, against a bar of 0.35 and 1.76 for predicting no change", "least_change_taken_as_resolved": "0.95 eV"}, "conduction offset": {"bar": "missed, with a mean error in a change of 0.70 eV, against a bar of 0.35 and 1.42 for predicting no change", "least_change_taken_as_resolved": "0.95 eV"}}}, "known_limit": "Our DFT code often warns that a k-mesh, which is shifted off Γ, lacks the crystal's symmetry. For 107 bulk crystals with that warning, the HSE06 gaps were within 0.1 eV of VASP's. Its effect on the slabs is untested.", "warnings": ["Nothing tests how far the two crystals would react in time, or whether this interface could be grown. Other faces, endings or oxygen contents can give very different values."], "caution": "Some of these results are doubtful; see the notes after them.", "substrate": {"formula": "Si", "space_group": "Fd-3m", "lattice_lengths_A": [5.431, 5.431, 5.431], "face": "(100)", "cells_in_the_ending": 1, "outer_planes_before_relaxing": "Si, Si at 1.4 Å, Si at 2.7 Å", "hse06_gap_eV": 1.12, "r2scan_rvv10_gap_without_spin_orbit_coupling_eV": 0.72, "spin_orbit_coupling_included": false, "bare_ionisation_energy_eV": 5.37, "bare_electron_affinity_eV": 4.25}, "film": {"formula": "Cu3NbSe4", "space_group": "P-43m", "lattice_lengths_A": [5.622, 5.622, 5.622], "face": "(100)", "cells_in_the_ending": 2, "outer_planes_before_relaxing": "Cu, Se₄ at 1.4 Å, Cu₄Nb₂ at 2.8 Å", "on_the_relaxed_bare_face": "each element's outermost atom lies at a depth of 0.0 Å for Se, 1.4 Å for Cu and 1.5 Å for Nb", "note": "The lattice lengths are the unstrained crystal's, and the bare levels the strained film's.", "hse06_gap_eV": 2.15, "r2scan_rvv10_gap_without_spin_orbit_coupling_eV": 1.51, "spin_orbit_coupling_included": true, "bare_ionisation_energy_eV": 6.26, "bare_electron_affinity_eV": 4.11}, "fit": "2 cells of Cu₃NbSe₄(100) on 4 of Si(100), with [01-1] along [011], in 59.0 Å² and 140 atoms; the film is strained by −3.4% and −3.4% in the plane and +1.9% along its normal", "values": {"valence_offset_eV": -0.69, "conduction_offset_eV": 0.34, "work_of_separation_J_per_m2": 0.63, "shortest_distance_across_A": 2.42, "interface_dipole_eV": 0.2, "alignment": "straddling (type I), with the lower conduction edge in Si and the higher valence edge in Si"}, "standard_errors": {}, "definitions": {"valence_offset_eV": "The film's valence edge less the substrate's.", "conduction_offset_eV": "The film's conduction edge less the substrate's.", "work_of_separation_J_per_m2": "The energy to part the interface into two relaxed slabs, with the film still strained.", "shortest_distance_across_A": "The shortest distance between an atom of the substrate and one of the film.", "interface_dipole_eV": "How far joining raises the film's levels against the substrate's, from where a common vacuum level puts them."}, "search": ["the learned potential PET-MAD, with D3's dispersion, relaxed 32 placings, and has a work of separation of 1.19 J/m² for this one, against its own bare slabs", "Si ends, before relaxing and in one cell of its face, in Si, Si at 1.4 Å, Si at 2.7 Å", "Cu₃NbSe₄(100) is made neutral by a partly filled outer plane, and ends, before relaxing and in 2 cells of its face, in Cu, Se₄ at 1.4 Å, Cu₄Nb₂ at 2.8 Å", "the far face of Si, away from the interface, is capped with hydrogen, which the count of atoms includes"], "other_endings": [], "bonding": "shortest distance across 2.42 Å (Cu–Si, the film's atom first); contacts within 1.17 times their covalent radii and 0.7 Å of both atoms' shortest: Cu–Si 5.1 per nm² at 2.42–2.56 Å, Se–Si 3.4 per nm² at 2.44 Å", "structure": {"cell_A": [[7.681, 0.0, 0.0], [0.0, 7.681, 0.0], [0.0, 0.0, 60.48]], "symbols": "Si Si Si Si Si Si Si Si Si Si Si Si Si Si Si Si Si H H Si Si Si Si Si Si Si Si Si Si Si Si Si Si Si Si Si H H Si Si Si Si Si Si Si Si Si Si Si Si Si Si Si Si Si H H Si Si Si Si Si Si Si Si Si Si Si Si Si Si Si Si Si H H Cu Se Se Se Se Cu Cu Nb Cu Cu Nb Se Se Se Se Cu Cu Se Se Se Se Cu Cu Nb Cu Cu Nb Se Se Se Se Cu Cu Se Se Se Se Cu Cu Nb Cu Cu Nb Se Se Se Se Cu Cu Se Se Se Se Cu Cu Nb Cu Cu Nb Se Se Se Se Cu", "substrate_atoms": 76, "positions_from_the_learned_potential_A": [[1.92, 2.22, 8.43], [7.68, 1.9, 9.72], [0.0, 7.66, 11.08], [1.92, 0.0, 12.44], [1.92, 1.92, 13.79], [0.0, 1.92, 15.15], [0.0, 0.0, 16.51], [1.92, 0.0, 17.86], [1.92, 1.92, 19.22], [0.0, 1.92, 20.58], [0.0, 0.0, 21.94], [1.92, 0.0, 23.3], [1.92, 1.92, 24.65], [7.67, 1.91, 26.06], [7.66, 7.67, 27.46], [1.95, 7.67, 28.75], [2.69, 1.92, 29.81], [1.91, 3.69, 8.21], [1.92, 1.66, 7.06], [1.92, 6.06, 8.43], [7.68, 5.74, 9.72], [0.0, 3.82, 11.08], [1.92, 3.84, 12.44], [1.92, 5.76, 13.79], [0.0, 5.76, 15.15], [0.0, 3.84, 16.51], [1.92, 3.84, 17.86], [1.92, 5.76, 19.22], [0.0, 5.76, 20.58], [0.0, 3.84, 21.94], [1.92, 3.84, 23.3], [1.92, 5.76, 24.65], [7.67, 5.77, 26.05], [7.63, 3.84, 27.43], [1.98, 3.83, 28.6], [2.69, 5.74, 29.82], [1.91, 7.53, 8.21], [1.92, 5.5, 7.06], [5.76, 2.22, 8.43], [3.84, 1.9, 9.72], [3.84, 7.66, 11.08], [5.76, 0.0, 12.44], [5.76, 1.92, 13.79], [3.84, 1.92, 15.15], [3.84, 0.0, 16.51], [5.76, 0.0, 17.86], [5.76, 1.92, 19.22], [3.84, 1.92, 20.58], [3.84, 0.0, 21.94], [5.76, 0.0, 23.3], [5.76, 1.92, 24.65], [3.84, 1.91, 25.96], [3.83, 7.68, 27.3], [5.68, 7.67, 28.76], [5.05, 1.9, 29.94], [5.75, 3.69, 8.21], [5.76, 1.66, 7.06], [5.76, 6.06, 8.43], [3.84, 5.74, 9.72], [3.84, 3.82, 11.08], [5.76, 3.84, 12.44], [5.76, 5.76, 13.79], [3.84, 5.76, 15.15], [3.84, 3.84, 16.51], [5.76, 3.84, 17.86], [5.76, 5.76, 19.22], [3.84, 5.76, 20.58], [3.84, 3.84, 21.94], [5.76, 3.84, 23.3], [5.76, 5.76, 24.65], [3.85, 5.77, 25.96], [3.9, 3.84, 27.26], [5.69, 3.84, 28.79], [5.04, 5.77, 29.95], [5.75, 7.53, 8.21], [5.76, 5.5, 7.06], [5.45, 7.65, 53.42], [3.44, 7.67, 52.3], [7.46, 7.67, 52.29], [7.32, 3.83, 52.34], [3.58, 3.83, 52.34], [3.55, 5.71, 50.87], [3.56, 1.95, 50.86], [5.45, 7.67, 50.81], [7.34, 1.95, 50.87], [7.34, 5.71, 50.86], [1.61, 3.83, 50.93], [5.45, 1.97, 49.38], [5.45, 5.69, 49.39], [1.61, 5.79, 49.44], [1.61, 1.87, 49.45], [5.45, 7.67, 48.02], [1.61, 3.83, 48.02], [3.48, 7.67, 46.61], [7.42, 7.66, 46.62], [7.32, 3.83, 46.61], [3.58, 3.82, 46.62], [3.54, 5.75, 45.17], [3.54, 1.91, 45.15], [5.45, 7.67, 45.16], [7.38, 1.91, 45.17], [7.38, 5.75, 45.15], [1.61, 3.83, 45.16], [5.46, 1.96, 43.7], [5.45, 5.7, 43.7], [1.62, 5.8, 43.7], [1.61, 1.86, 43.7], [5.45, 7.67, 42.3], [1.61, 3.83, 42.3], [3.48, 7.67, 40.89], [7.42, 7.66, 40.89], [7.32, 3.83, 40.89], [3.58, 3.82, 40.89], [3.54, 5.75, 39.44], [3.54, 1.91, 39.43], [5.45, 7.67, 39.43], [7.38, 1.91, 39.44], [7.38, 5.75, 39.43], [1.61, 3.83, 39.43], [5.46, 1.96, 37.97], [5.45, 5.7, 37.98], [1.62, 5.8, 37.97], [1.61, 1.86, 37.98], [5.45, 7.67, 36.57], [1.61, 3.83, 36.6], [3.51, 7.67, 35.15], [7.44, 7.67, 35.18], [7.3, 3.83, 35.23], [3.59, 3.83, 35.21], [3.56, 5.73, 33.74], [3.56, 1.93, 33.75], [5.47, 7.67, 33.7], [7.38, 1.92, 33.83], [7.38, 5.74, 33.83], [1.61, 3.83, 33.79], [5.5, 2.05, 32.29], [5.5, 5.61, 32.29], [1.62, 5.84, 32.29], [1.62, 1.81, 32.3], [1.9, 3.82, 31.0]], "relaxed_positions_A": [[1.92, 2.22, 8.43], [7.68, 1.9, 9.72], [0.0, 7.66, 11.08], [1.92, 0.0, 12.44], [1.92, 1.92, 13.79], [0.0, 1.92, 15.15], [0.0, 0.0, 16.51], [1.92, 0.0, 17.86], [1.92, 1.92, 19.22], [0.0, 1.92, 20.58], [0.0, 0.0, 21.94], [1.92, 0.0, 23.3], [1.92, 1.92, 24.65], [7.67, 1.91, 26.07], [7.65, 7.68, 27.49], [1.97, 7.68, 28.78], [2.66, 1.94, 29.87], [1.91, 3.69, 8.21], [1.92, 1.66, 7.06], [1.92, 6.06, 8.43], [7.68, 5.74, 9.72], [0.0, 3.82, 11.08], [1.92, 3.84, 12.44], [1.92, 5.76, 13.79], [0.0, 5.76, 15.15], [0.0, 3.84, 16.51], [1.92, 3.84, 17.86], [1.92, 5.76, 19.22], [0.0, 5.76, 20.58], [0.0, 3.84, 21.94], [1.92, 3.84, 23.3], [1.92, 5.76, 24.65], [7.67, 5.76, 26.07], [7.66, 3.84, 27.47], [2.05, 3.84, 28.6], [2.66, 5.74, 29.88], [1.91, 7.53, 8.21], [1.92, 5.5, 7.06], [5.76, 2.22, 8.43], [3.84, 1.9, 9.72], [3.84, 7.66, 11.08], [5.76, 0.0, 12.44], [5.76, 1.92, 13.79], [3.84, 1.92, 15.15], [3.84, 0.0, 16.51], [5.76, 0.0, 17.86], [5.76, 1.92, 19.22], [3.84, 1.92, 20.58], [3.84, 0.0, 21.94], [5.76, 0.0, 23.3], [5.76, 1.92, 24.65], [3.85, 1.9, 25.95], [3.82, 7.68, 27.31], [5.65, 7.68, 28.78], [5.02, 1.92, 29.99], [5.75, 3.69, 8.21], [5.76, 1.66, 7.06], [5.76, 6.06, 8.43], [3.84, 5.74, 9.72], [3.84, 3.82, 11.08], [5.76, 3.84, 12.44], [5.76, 5.76, 13.79], [3.84, 5.76, 15.15], [3.84, 3.84, 16.51], [5.76, 3.84, 17.86], [5.76, 5.76, 19.22], [3.84, 5.76, 20.58], [3.84, 3.84, 21.94], [5.76, 3.84, 23.3], [5.76, 5.76, 24.65], [3.85, 5.78, 25.95], [3.92, 3.84, 27.23], [5.68, 3.84, 28.8], [5.02, 5.76, 29.99], [5.75, 7.53, 8.21], [5.76, 5.5, 7.06], [5.43, 7.65, 53.61], [3.42, 7.68, 52.49], [7.45, 7.67, 52.49], [7.3, 3.83, 52.53], [3.56, 3.83, 52.53], [3.54, 5.72, 51.06], [3.54, 1.96, 51.05], [5.43, 7.67, 51.0], [7.33, 1.95, 51.06], [7.33, 5.71, 51.05], [1.59, 3.83, 51.13], [5.43, 1.97, 49.57], [5.43, 5.69, 49.58], [1.59, 5.79, 49.64], [1.59, 1.87, 49.64], [5.44, 7.67, 48.22], [1.6, 3.83, 48.22], [3.47, 7.68, 46.81], [7.4, 7.66, 46.81], [7.31, 3.84, 46.81], [3.56, 3.82, 46.81], [3.52, 5.75, 45.36], [3.52, 1.92, 45.35], [5.44, 7.67, 45.35], [7.36, 1.91, 45.36], [7.36, 5.76, 45.35], [1.6, 3.83, 45.35], [5.44, 1.96, 43.9], [5.43, 5.71, 43.9], [1.6, 5.8, 43.9], [1.59, 1.87, 43.9], [5.44, 7.67, 42.49], [1.6, 3.83, 42.49], [3.47, 7.68, 41.08], [7.4, 7.66, 41.08], [7.31, 3.84, 41.08], [3.56, 3.82, 41.08], [3.52, 5.75, 39.63], [3.52, 1.92, 39.62], [5.44, 7.67, 39.63], [7.36, 1.91, 39.63], [7.36, 5.76, 39.62], [1.6, 3.83, 39.63], [5.44, 1.96, 38.17], [5.43, 5.71, 38.17], [1.6, 5.8, 38.17], [1.59, 1.87, 38.17], [5.45, 7.67, 36.76], [1.56, 3.83, 36.79], [3.5, 7.67, 35.32], [7.44, 7.67, 35.35], [7.24, 3.83, 35.41], [3.54, 3.83, 35.38], [3.56, 5.72, 33.89], [3.56, 1.95, 33.89], [5.47, 7.67, 33.89], [7.33, 1.93, 33.98], [7.32, 5.73, 33.98], [1.54, 3.83, 33.97], [5.46, 2.0, 32.39], [5.46, 5.67, 32.39], [1.61, 5.82, 32.45], [1.61, 1.85, 32.45], [1.86, 3.83, 31.15]], "largest_force_eV_per_A": 0.036}, "notes_on_the_results": {"warnings": ["In the slab of Cu₃NbSe₄, the elements' potentials have shifted from the bulk's by amounts that differ by 0.30 eV, and their mean places its edges.", "Cu₃NbSe₄'s bare levels, and so the dipole, are those of its partly filled plane, and may be far from a real surface's. So may the line-up, where the crystals hardly bond.", "Alone, the slab of Cu₃NbSe₄ has rearranged, moving an atom of Cu by 3.9 Å. Its bare levels are that slab's, and the work is measured against it.", "The joined cell is the search's own, and wasn't started again from the lower bare film, so it may not be the lowest. A lower one would have a higher work, and could have another line-up and dipole.", "The comparison with measurements had each search's own bare slabs and joined cell, so it doesn't test a work that is found this way."]}, "run_times": ["structure search with the learned potential PET-MAD and D3 (140 atoms): 315 s on 16 vCPUs (AMD EPYC).", "r²SCAN+rVV10 potentials and edges of a bulk crystal in our DFT code, 2 runs (2 to 8 atoms): 5 to 6 s each on 16 vCPUs (AMD EPYC, Intel Xeon).", "HSE06 band edges of a bulk crystal in our DFT code, 2 runs (2 to 8 atoms): 6 to 23 s each on 16 vCPUs (AMD EPYC, Intel Xeon).", "r²SCAN+rVV10 relaxation of a slab in our DFT code, 3 runs (64 to 140 atoms): 68 to 853 s each on 16 vCPUs (AMD EPYC, Intel Xeon).", "r²SCAN+rVV10 single point of a slab in our DFT code, 3 runs (64 to 140 atoms): 38 to 420 s each on 16 vCPUs (AMD EPYC, Intel Xeon).", "r²SCAN+rVV10 relaxation of the film that starts from the table's slab in our DFT code (64 atoms): 237 s on 16 vCPUs (Intel Xeon).", "r²SCAN+rVV10 single point of the film that starts from the table's slab in our DFT code (64 atoms): 198 s on 16 vCPUs (Intel Xeon).", "HSE06 band edges of Si, at listed points and over the zone, in our DFT code (2 atoms): 7 s on 16 vCPUs (AMD EPYC).", "HSE06 band edges of Cu₃NbSe₄, at listed points and over the zone, in our DFT code (8 atoms): 19 s on 16 vCPUs (AMD EPYC)."]}